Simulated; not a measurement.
{"material": "F-43m GaSb(100) on Cmce P(010)", "family": "junctions of semiconductors and insulators", "design": {"substrate": "P", "film": "GaSb", "fit": 1}, "method": "One abrupt interface between two stoichiometric slabs in vacuum, at 0 K, with the film strained to the substrate. Indices are on the axes of each space group's standard setting. Each crystal was relaxed beforehand in r²SCAN+rVV10 in VASP. The learned potential PET-MAD ranked its faces and endings, and with D3 chose the arrangement, and but for magnetic metals and some other magnets set the film's thinning and inner displacements and each slab's far face, which DFT holds as they are. r²SCAN+rVV10 in our DFT code (PAW, 480 eV, dipole correction) relaxed up to 6 Å on each side of the interface, and the same atoms of each slab alone, for up to three pairs of endings. The values are those of the pair with the highest work of separation less the cost of its two cuts, which is the potential's less what the bare slabs gain in DFT. Band edges are those of the unstrained bulk crystals in HSE06, plus any spin–orbit shift from r²SCAN in VASP, lined up by the atoms' potentials in each slab's middle, and followed to the interface along any field there.", "check_against_measurements": {"summary": "The valence offsets were compared with published measurements on 103 pairs, whatever face was measured, and the conduction offsets on 40, many of them derived from measured gaps. They were 0.91 and 0.93 eV off (root mean square). Half of the valence offsets were within 0.38 eV, but 19 missed by over 1 eV, and the worst by 3.9 eV. Sorted afterwards, those with a face that is said to be made neutral by a partly filled plane, or with a warning of a field, did no better than predicting no change, and those with a gap of over 6 eV were about 1.2 eV off. The work and the dipole are unchecked. About a fifth of the library was added after this comparison: most of its magnets, ordered alloys and semimetals, every crystal of over 24 atoms, and those with Pr, Nd or a noble gas.", "properties": {"valence offset": {"bar": "missed, with a mean error in a change of 0.92 eV, against a bar of 0.35 and 1.76 for predicting no change", "least_change_taken_as_resolved": "0.95 eV"}, "conduction offset": {"bar": "missed, with a mean error in a change of 0.70 eV, against a bar of 0.35 and 1.42 for predicting no change", "least_change_taken_as_resolved": "0.95 eV"}}}, "known_limit": "Our DFT code often warns that a k-mesh, which is shifted off Γ, lacks the crystal's symmetry. For 107 bulk crystals with that warning, the HSE06 gaps were within 0.1 eV of VASP's. Its effect on the slabs is untested.", "warnings": ["Nothing tests how far the two crystals would react in time, or whether this interface could be grown. Other faces, endings or oxygen contents can give very different values."], "caution": "Some of these results are doubtful; see the notes after them.", "substrate": {"formula": "P", "space_group": "Cmce", "lattice_lengths_A": [3.287, 10.659, 4.484], "face": "(010)", "cells_in_the_ending": 1, "outer_planes_before_relaxing": "P₂, P₂ at 2.1 Å", "hse06_gap_eV": 0.39, "r2scan_rvv10_gap_without_spin_orbit_coupling_eV": 0.01, "spin_orbit_coupling_included": false, "bare_ionisation_energy_eV": 4.66, "bare_electron_affinity_eV": 4.27}, "film": {"formula": "GaSb", "space_group": "F-43m", "lattice_lengths_A": [6.11, 6.11, 6.11], "face": "(100)", "cells_in_the_ending": 2, "outer_planes_before_relaxing": "Ga, Sb₂ at 1.5 Å", "on_the_relaxed_bare_face": "each element's outermost atom lies at a depth of 0.0 Å for Ga and 0.1 Å for Sb", "note": "The lattice lengths are the unstrained crystal's, and the bare levels the strained film's.", "hse06_gap_eV": 0.61, "r2scan_rvv10_gap_without_spin_orbit_coupling_eV": 0.49, "spin_orbit_coupling_included": true, "bare_ionisation_energy_eV": 4.43, "bare_electron_affinity_eV": 3.81}, "fit": "6 cells of GaSb(100) on 8 of P(010), with [011] along [001], in 117.9 Å² and 256 atoms; the film is strained by +3.8% and +1.5% in the plane and −2.4% along its normal", "values": {"valence_offset_eV": 0.27, "conduction_offset_eV": 0.5, "work_of_separation_J_per_m2": 0.39, "shortest_distance_across_A": 2.74, "interface_dipole_eV": 0.04, "alignment": "staggered (type II), with the lower conduction edge in P and the higher valence edge in GaSb"}, "standard_errors": {"valence_offset_eV": 0.2, "conduction_offset_eV": 0.2, "interface_dipole_eV": 0.2}, "definitions": {"valence_offset_eV": "The film's valence edge less the substrate's.", "conduction_offset_eV": "The film's conduction edge less the substrate's.", "work_of_separation_J_per_m2": "The energy to part the interface into two relaxed slabs, with the film still strained.", "shortest_distance_across_A": "The shortest distance between an atom of the substrate and one of the film.", "interface_dipole_eV": "How far joining raises the film's levels against the substrate's, from where a common vacuum level puts them.", "standard_errors": "Rough allowances for tied endings, a field in a slab, charge in r²SCAN's bands or a semimetal's gap on the k-mesh. They aren't statistical, and leave out the method's own error."}, "search": ["the learned potential PET-MAD, with D3's dispersion, relaxed 32 placings of 2 pairs of endings, and has a work of separation of 0.41 J/m² for this one", "P ends, before relaxing and in one cell of its face, in P₂, P₂ at 2.1 Å", "GaSb(100) is made neutral by a partly filled outer plane, and ends, before relaxing and in 2 cells of its face, in Ga, Sb₂ at 1.5 Å"], "other_endings": ["in the same DFT with GaSb ending in Sb, Ga₂ at 1.5 Å, which ranks 0.42 J/m² behind: valence offset −0.03 eV, conduction offset +0.20 eV, dipole −0.03 eV and work of separation 0.24 J/m², with a bare ionisation energy of 4.66 eV for GaSb and Sb–P nearest across (its joined cell's furthest atom, of Sb, moved 1.52 Å; less sure, for a field in a slab, states deep in a bare slab's gap, a rearranged joined cell and a rearranged bare slab)"], "bonding": "shortest distance across 2.74 Å (Ga–P, the film's atom first); contacts within 1.17 times their covalent radii and 0.7 Å of both atoms' shortest: none", "structure": {"cell_A": [[0.0, 8.967, 0.0], [-13.149, -4.484, 0.0], [0.0, 0.0, 61.44]], "symbols": "P P P P P P P P P P P P P P P P P P P P P P P P P P P P P P P P P P P P P P P P P P P P P P P P P P P P P P P P P P P P P P P P P P P P P P P P P P P P P P P P P P P P P P P P P P P P P P P P P P P P P P P P P P P P P P P P P P P P P P P P P P P P P P P P P P P P P P P P P P P P P P P P P P P P P P P P P P P P P P P P Ga Sb Sb Ga Ga Sb Sb Ga Ga Sb Sb Ga Ga Sb Sb Ga Ga Sb Sb Ga Ga Sb Sb Ga Ga Sb Sb Ga Ga Sb Sb Ga Ga Sb Sb Ga Ga Sb Sb Ga Ga Sb Sb Ga Ga Sb Sb Ga Ga Sb Sb Ga Ga Sb Sb Ga Ga Sb Sb Ga Ga Sb Sb Ga Ga Sb Sb Ga Ga Sb Sb Ga Ga Sb Sb Ga Ga Sb Sb Ga Ga Sb Sb Ga Ga Sb Sb Ga Ga Sb Sb Ga Ga Sb Sb Ga", "substrate_atoms": 160, "positions_from_the_learned_potential_A": [[-8.23, 1.89, 6.88], [-9.87, 0.44, 6.87], [-8.23, 2.67, 8.97], [-9.87, 4.14, 8.96], [-9.86, 1.85, 12.18], [-8.22, 0.39, 12.18], [-9.86, 2.63, 14.3], [-8.22, 4.1, 14.3], [-8.22, 1.85, 17.51], [-9.86, 0.39, 17.51], [-8.22, 2.63, 19.62], [-9.86, 4.1, 19.62], [-9.86, 1.85, 22.84], [-8.22, 0.39, 22.84], [-9.86, 2.63, 24.95], [-8.22, 4.1, 24.95], [-8.21, 1.93, 28.26], [-9.86, 0.47, 28.16], [-8.25, 2.82, 30.34], [-9.92, 4.28, 30.22], [-8.23, -2.59, 6.88], [-9.87, 4.92, 6.87], [-8.23, -1.81, 8.97], [-9.87, -0.35, 8.96], [-9.86, -2.63, 12.18], [-8.22, 4.87, 12.18], [-9.86, -1.85, 14.3], [-8.22, -0.39, 14.3], [-8.22, -2.63, 17.51], [-9.86, 4.87, 17.51], [-8.22, -1.85, 19.62], [-9.86, -0.39, 19.62], [-9.86, -2.63, 22.84], [-8.22, 4.87, 22.84], [-9.86, -1.85, 24.95], [-8.22, -0.39, 24.95], [-8.2, -2.49, 28.19], [-9.85, 5.02, 28.11], [-8.22, -1.76, 30.32], [-9.86, -0.26, 30.3], [-4.94, 1.89, 6.88], [-6.58, 0.44, 6.87], [-4.94, 2.67, 8.97], [-6.58, 4.14, 8.96], [-6.57, 1.85, 12.18], [-4.93, 0.39, 12.18], [-6.57, 2.63, 14.3], [-4.93, 4.1, 14.3], [-4.93, 1.85, 17.51], [-6.57, 0.39, 17.51], [-4.93, 2.63, 19.62], [-6.57, 4.1, 19.62], [-6.57, 1.85, 22.84], [-4.93, 0.39, 22.84], [-6.57, 2.63, 24.95], [-4.93, 4.1, 24.95], [-4.94, 2.0, 28.19], [-6.55, 0.5, 28.21], [-4.91, 2.73, 30.32], [-6.54, 4.24, 30.33], [-4.94, 6.38, 6.88], [-6.58, 4.92, 6.87], [-4.94, 7.16, 8.97], [-6.58, -0.35, 8.96], [-6.57, 6.34, 12.18], [-4.93, 4.87, 12.18], [-6.57, -1.85, 14.3], [-4.93, -0.39, 14.3], [-4.93, 6.34, 17.51], [-6.57, 4.87, 17.51], [-4.93, 7.11, 19.62], [-6.57, -0.39, 19.62], [-6.57, 6.34, 22.84], [-4.93, 4.87, 22.84], [-6.57, -1.85, 24.95], [-4.93, -0.39, 24.95], [-4.92, 6.41, 28.26], [-6.58, 4.98, 28.21], [-4.89, -1.66, 30.34], [-6.6, -0.24, 30.33], [-1.65, 1.89, 6.88], [-3.3, 0.44, 6.87], [-1.65, 2.67, 8.97], [-3.3, 4.14, 8.96], [-3.29, 1.85, 12.18], [-1.64, 0.39, 12.18], [-3.29, 2.63, 14.3], [-1.64, 4.1, 14.3], [-1.64, 1.85, 17.51], [-3.29, 0.39, 17.51], [-1.64, 2.63, 19.62], [-3.29, 4.1, 19.62], [-3.29, 1.85, 22.84], [-1.64, 0.39, 22.84], [-3.29, 2.63, 24.95], [-1.64, 4.1, 24.95], [-1.63, 1.99, 28.19], [-3.29, 0.54, 28.11], [-1.56, 2.81, 30.31], [-3.28, 4.23, 30.3], [-1.65, 6.38, 6.88], [-3.3, 4.92, 6.87], [-1.65, 7.16, 8.97], [-3.3, -0.35, 8.96], [-3.29, 6.34, 12.18], [-1.64, 4.87, 12.18], [-3.29, 7.11, 14.3], [-1.64, -0.39, 14.3], [-1.64, 6.34, 17.51], [-3.29, 4.87, 17.51], [-1.64, 7.11, 19.62], [-3.29, -0.39, 19.62], [-3.29, 6.34, 22.84], [-1.64, 4.87, 22.84], [-3.29, 7.11, 24.95], [-1.64, -0.39, 24.95], [-1.66, 6.47, 28.1], [-3.27, 4.96, 28.16], [-1.63, 7.22, 30.22], [-3.22, -0.2, 30.22], [-11.51, -2.59, 6.88], [-0.01, 0.44, 6.87], [-11.51, -1.81, 8.97], [-0.01, 4.14, 8.96], [0.0, 1.85, 12.18], [-11.5, 4.87, 12.18], [0.0, 2.63, 14.3], [-11.5, -0.39, 14.3], [-11.5, -2.63, 17.51], [0.0, 0.39, 17.51], [-11.5, -1.85, 19.62], [0.0, 4.1, 19.62], [0.0, 1.85, 22.84], [-11.5, 4.87, 22.84], [0.0, 2.63, 24.95], [-11.5, -0.39, 24.95], [-11.51, -2.5, 28.19], [-13.14, -3.97, 28.06], [-11.57, -1.67, 30.3], [-13.14, -0.12, 30.11], [-11.51, 1.89, 6.88], [-0.01, 4.92, 6.87], [-11.51, 2.67, 8.97], [-0.01, 8.62, 8.96], [0.0, 6.34, 12.18], [-11.5, 0.39, 12.18], [0.0, 7.11, 14.3], [-11.5, 4.1, 14.3], [-11.5, 1.85, 17.51], [0.0, 4.87, 17.51], [-11.5, 2.63, 19.62], [0.0, 8.58, 19.62], [0.0, 6.34, 22.84], [-11.5, 0.39, 22.84], [0.0, 7.11, 24.95], [-11.5, 4.1, 24.95], [-11.47, 1.98, 28.11], [-13.14, 0.54, 27.99], [-11.51, 2.74, 30.22], [-13.14, 4.22, 30.16], [-8.77, -2.22, 54.57], [-1.89, 2.26, 54.47], [-11.28, -2.22, 54.47], [-10.98, 0.02, 52.91], [-10.97, 4.5, 52.91], [-0.02, 0.02, 51.36], [-0.02, 4.51, 51.36], [-0.01, 6.75, 49.9], [-0.01, 2.26, 49.9], [-2.21, 2.26, 48.39], [-10.97, -2.22, 48.39], [-2.21, 0.02, 46.92], [-2.21, 4.5, 46.92], [-0.01, 0.02, 45.41], [-0.01, 4.5, 45.41], [-8.78, -2.22, 43.94], [-0.01, 2.26, 43.94], [-2.21, 2.26, 42.43], [-10.97, -2.22, 42.43], [-2.21, 0.02, 40.96], [-10.97, 4.5, 40.96], [-0.01, 0.02, 39.45], [-0.01, 4.5, 39.45], [-8.78, -2.22, 37.98], [-0.01, 2.26, 37.98], [-2.2, 2.26, 36.47], [-10.98, -2.22, 36.47], [-10.99, 0.02, 34.96], [-10.98, 4.51, 34.96], [-0.01, 8.8, 33.39], [-0.02, 4.83, 33.42], [-0.01, 2.34, 32.61], [-4.39, 2.26, 54.57], [-10.66, 2.26, 54.47], [-6.89, 2.26, 54.47], [-6.59, 4.5, 52.91], [-6.59, 0.02, 52.91], [-8.78, 0.02, 51.36], [-8.78, 4.51, 51.36], [-8.78, -2.22, 49.9], [-8.78, 2.26, 49.9], [-10.97, 2.26, 48.39], [-6.59, 2.26, 48.39], [-10.97, 0.02, 46.92], [-10.97, 4.5, 46.92], [-8.78, 0.02, 45.41], [-8.78, 4.5, 45.41], [-4.4, 2.26, 43.94], [-8.78, 2.26, 43.94], [-10.97, 2.26, 42.43], [-6.59, 2.26, 42.43], [-10.97, 0.02, 40.96], [-6.59, 0.02, 40.96], [-8.78, 0.02, 39.45], [-8.78, 4.5, 39.45], [-4.4, 2.26, 37.98], [-8.78, 2.26, 37.98], [-10.97, 2.27, 36.47], [-6.59, 2.25, 36.5], [-6.6, 4.49, 35.01], [-6.57, 0.0, 35.02], [-8.75, -0.21, 33.46], [-8.77, 4.8, 33.47], [-8.66, 2.3, 32.82], [-0.01, 6.74, 54.57], [-6.27, 6.75, 54.47], [-2.51, 6.75, 54.47], [-2.21, 0.02, 52.91], [-2.21, 4.5, 52.91], [-4.4, 4.5, 51.36], [-4.4, 0.03, 51.36], [-4.4, 2.26, 49.9], [-4.4, 6.75, 49.9], [-6.59, -2.22, 48.39], [-2.21, 6.75, 48.39], [-6.59, 4.5, 46.92], [-6.59, 0.02, 46.92], [-4.4, 4.5, 45.41], [-4.4, 0.02, 45.41], [-0.01, 6.75, 43.94], [-4.4, 6.75, 43.94], [-6.59, -2.22, 42.43], [-2.21, 6.75, 42.43], [-6.59, 4.5, 40.96], [-2.21, 4.5, 40.96], [-4.4, 4.5, 39.45], [-4.4, 0.02, 39.45], [-0.01, 6.75, 37.98], [-4.4, 6.75, 37.98], [-6.59, -2.24, 36.5], [-2.2, 6.75, 36.47], [-2.2, 0.02, 34.96], [-2.19, 4.5, 34.97], [-4.41, 4.27, 33.46], [-4.41, 0.31, 33.48], [-4.5, 6.78, 32.82]], "relaxed_positions_A": [[-8.23, 1.89, 6.88], [-9.87, 0.44, 6.87], [-8.23, 2.67, 8.97], [-9.87, 4.14, 8.96], [-9.86, 1.85, 12.18], [-8.22, 0.39, 12.18], [-9.86, 2.63, 14.3], [-8.22, 4.1, 14.3], [-8.22, 1.85, 17.51], [-9.86, 0.39, 17.51], [-8.22, 2.63, 19.62], [-9.86, 4.1, 19.62], [-9.86, 1.85, 22.84], [-8.22, 0.39, 22.84], [-9.86, 2.63, 24.95], [-8.22, 4.1, 24.95], [-8.23, 1.89, 28.29], [-9.87, 0.43, 28.2], [-8.24, 2.76, 30.41], [-9.9, 4.22, 30.3], [-8.23, -2.59, 6.88], [-9.87, 4.92, 6.87], [-8.23, -1.81, 8.97], [-9.87, -0.35, 8.96], [-9.86, -2.63, 12.18], [-8.22, 4.87, 12.18], [-9.86, -1.85, 14.3], [-8.22, -0.39, 14.3], [-8.22, -2.63, 17.51], [-9.86, 4.87, 17.51], [-8.22, -1.85, 19.62], [-9.86, -0.39, 19.62], [-9.86, -2.63, 22.84], [-8.22, 4.87, 22.84], [-9.86, -1.85, 24.95], [-8.22, -0.39, 24.95], [-8.21, -2.54, 28.24], [-9.85, 4.95, 28.17], [-8.23, -1.8, 30.37], [-9.87, -0.31, 30.35], [-4.94, 1.89, 6.88], [-6.58, 0.44, 6.87], [-4.94, 2.67, 8.97], [-6.58, 4.14, 8.96], [-6.57, 1.85, 12.18], [-4.93, 0.39, 12.18], [-6.57, 2.63, 14.3], [-4.93, 4.1, 14.3], [-4.93, 1.85, 17.51], [-6.57, 0.39, 17.51], [-4.93, 2.63, 19.62], [-6.57, 4.1, 19.62], [-6.57, 1.85, 22.84], [-4.93, 0.39, 22.84], [-6.57, 2.63, 24.95], [-4.93, 4.1, 24.95], [-4.94, 1.94, 28.25], [-6.57, 0.44, 28.27], [-4.92, 2.68, 30.38], [-6.55, 4.2, 30.41], [-4.94, 6.38, 6.88], [-6.58, 4.92, 6.87], [-4.94, 7.16, 8.97], [-6.58, -0.35, 8.96], [-6.57, 6.34, 12.18], [-4.93, 4.87, 12.18], [-6.57, -1.85, 14.3], [-4.93, -0.39, 14.3], [-4.93, 6.34, 17.51], [-6.57, 4.87, 17.51], [-4.93, 7.11, 19.62], [-6.57, -0.39, 19.62], [-6.57, 6.34, 22.84], [-4.93, 4.87, 22.84], [-6.57, -1.85, 24.95], [-4.93, -0.39, 24.95], [-4.94, 6.38, 28.3], [-6.59, 4.92, 28.27], [-4.9, -1.73, 30.41], [-6.6, -0.29, 30.4], [-1.65, 1.89, 6.88], [-3.3, 0.44, 6.87], [-1.65, 2.67, 8.97], [-3.3, 4.14, 8.96], [-3.29, 1.85, 12.18], [-1.64, 0.39, 12.18], [-3.29, 2.63, 14.3], [-1.64, 4.1, 14.3], [-1.64, 1.85, 17.51], [-3.29, 0.39, 17.51], [-1.64, 2.63, 19.62], [-3.29, 4.1, 19.62], [-3.29, 1.85, 22.84], [-1.64, 0.39, 22.84], [-3.29, 2.63, 24.95], [-1.64, 4.1, 24.95], [-1.63, 1.93, 28.23], [-3.28, 0.47, 28.19], [-1.6, 2.72, 30.37], [-3.28, 4.17, 30.35], [-1.65, 6.38, 6.88], [-3.3, 4.92, 6.87], [-1.65, 7.16, 8.97], [-3.3, -0.35, 8.96], [-3.29, 6.34, 12.18], [-1.64, 4.87, 12.18], [-3.29, 7.11, 14.3], [-1.64, -0.39, 14.3], [-1.64, 6.34, 17.51], [-3.29, 4.87, 17.51], [-1.64, 7.11, 19.62], [-3.29, -0.39, 19.62], [-3.29, 6.34, 22.84], [-1.64, 4.87, 22.84], [-3.29, 7.11, 24.95], [-1.64, -0.39, 24.95], [-1.66, 6.41, 28.2], [-3.29, 4.92, 28.22], [-1.64, 7.18, 30.33], [-3.24, -0.26, 30.32], [-11.51, -2.59, 6.88], [-0.01, 0.44, 6.87], [-11.51, -1.81, 8.97], [-0.01, 4.14, 8.96], [0.0, 1.85, 12.18], [-11.5, 4.87, 12.18], [0.0, 2.63, 14.3], [-11.5, -0.39, 14.3], [-11.5, -2.63, 17.51], [0.0, 0.39, 17.51], [-11.5, -1.85, 19.62], [0.0, 4.1, 19.62], [0.0, 1.85, 22.84], [-11.5, 4.87, 22.84], [0.0, 2.63, 24.95], [-11.5, -0.39, 24.95], [-11.52, -2.56, 28.23], [-13.15, -4.05, 28.13], [-11.55, -1.76, 30.36], [-13.15, -0.24, 30.21], [-11.51, 1.89, 6.88], [-0.01, 4.92, 6.87], [-11.51, 2.67, 8.97], [-0.01, 8.62, 8.96], [0.0, 6.34, 12.18], [-11.5, 0.39, 12.18], [0.0, 7.11, 14.3], [-11.5, 4.1, 14.3], [-11.5, 1.85, 17.51], [0.0, 4.87, 17.51], [-11.5, 2.63, 19.62], [0.0, 8.58, 19.62], [0.0, 6.34, 22.84], [-11.5, 0.39, 22.84], [0.0, 7.11, 24.95], [-11.5, 4.1, 24.95], [-11.49, 1.93, 28.2], [-13.15, 0.47, 28.08], [-11.5, 2.69, 30.33], [-13.14, 4.16, 30.27], [-8.77, -2.13, 54.76], [-1.89, 2.36, 54.66], [-11.28, -2.13, 54.66], [-10.98, 0.11, 53.1], [-10.97, 4.6, 53.1], [-0.02, 0.11, 51.55], [-0.02, 4.6, 51.55], [-0.02, 6.84, 50.09], [-0.02, 2.36, 50.09], [-2.21, 2.36, 48.58], [-10.97, -2.13, 48.58], [-2.21, 0.11, 47.11], [-2.21, 4.6, 47.11], [-0.01, 0.11, 45.6], [-0.01, 4.6, 45.6], [-8.78, -2.13, 44.13], [-0.02, 2.36, 44.13], [-2.21, 2.36, 42.62], [-10.97, -2.13, 42.62], [-2.21, 0.11, 41.15], [-10.97, 4.6, 41.15], [-0.01, 0.11, 39.64], [-0.01, 4.6, 39.64], [-8.78, -2.13, 38.17], [-0.02, 2.36, 38.17], [-2.21, 2.36, 36.66], [-10.97, -2.13, 36.65], [-10.98, 0.12, 35.17], [-10.96, 4.6, 35.16], [-0.02, 8.8, 33.58], [-0.02, 4.91, 33.58], [-0.03, 2.37, 33.1], [-4.39, 2.35, 54.76], [-10.66, 2.36, 54.66], [-6.89, 2.36, 54.66], [-6.59, 4.6, 53.1], [-6.59, 0.12, 53.1], [-8.78, 0.11, 51.55], [-8.78, 4.6, 51.55], [-8.78, -2.13, 50.09], [-8.78, 2.36, 50.09], [-10.97, 2.36, 48.58], [-6.59, 2.36, 48.58], [-10.97, 0.11, 47.11], [-10.97, 4.6, 47.11], [-8.78, 0.11, 45.6], [-8.78, 4.6, 45.6], [-4.4, 2.36, 44.13], [-8.78, 2.36, 44.13], [-10.97, 2.36, 42.62], [-6.59, 2.36, 42.62], [-10.97, 0.11, 41.15], [-6.59, 0.11, 41.15], [-8.78, 0.11, 39.64], [-8.78, 4.6, 39.64], [-4.4, 2.36, 38.17], [-8.78, 2.36, 38.17], [-10.97, 2.36, 36.66], [-6.59, 2.36, 36.68], [-6.6, 4.6, 35.2], [-6.58, 0.12, 35.2], [-8.76, -0.16, 33.6], [-8.76, 4.9, 33.6], [-8.69, 2.36, 33.08], [-0.01, 6.84, 54.76], [-6.27, 6.84, 54.66], [-2.51, 6.84, 54.66], [-2.21, 0.11, 53.1], [-2.21, 4.6, 53.1], [-4.4, 4.59, 51.55], [-4.4, 0.12, 51.55], [-4.4, 2.36, 50.09], [-4.4, 6.84, 50.09], [-6.59, -2.13, 48.58], [-2.21, 6.84, 48.58], [-6.59, 4.6, 47.11], [-6.59, 0.11, 47.11], [-4.4, 4.6, 45.6], [-4.4, 0.11, 45.6], [-0.02, 6.84, 44.13], [-4.4, 6.84, 44.13], [-6.59, -2.13, 42.62], [-2.21, 6.84, 42.62], [-6.59, 4.6, 41.15], [-2.21, 4.6, 41.15], [-4.4, 4.6, 39.64], [-4.4, 0.11, 39.64], [-0.02, 6.84, 38.17], [-4.4, 6.84, 38.17], [-6.59, -2.12, 36.68], [-2.21, 6.84, 36.66], [-2.22, 0.11, 35.16], [-2.2, 4.6, 35.17], [-4.42, 4.32, 33.6], [-4.42, 0.42, 33.6], [-4.49, 6.85, 33.09]], "largest_force_eV_per_A": 0.126}, "notes_on_the_results": {"warnings": ["r²SCAN all but closes P's gap, so its edges are less sure.", "GaSb's bare levels, and so the dipole, are those of its partly filled plane, and may be far from a real surface's. So may the line-up, where the crystals hardly bond.", "In r²SCAN's narrower gaps the two crystals' bands overlap, so charge that passes between them may make the offsets too small.", "Alone, the slab of GaSb has rearranged, moving an atom of Ga by 1.3 Å, much as in the joined cell. Its bare levels are that slab's, and the work is measured against it."]}, "run_times": ["structure search with the learned potential PET-MAD and D3 (256 atoms): 686 s on 16 vCPUs (AMD EPYC).", "r²SCAN+rVV10 potentials and edges of a bulk crystal in our DFT code, 2 runs (2 to 4 atoms): 4 to 6 s each on 16 vCPUs (AMD EPYC).", "HSE06 band edges of a bulk crystal in our DFT code, 2 runs (2 to 4 atoms): 7 to 8 s each on 16 vCPUs (AMD EPYC).", "r²SCAN+rVV10 relaxation of a slab in our DFT code, 5 runs (96 to 256 atoms): 98 to 2,131 s each on 16 vCPUs (AMD EPYC).", "r²SCAN+rVV10 single point of a slab in our DFT code, 2 runs (256 atoms): 234 to 704 s each on 60 vCPUs (AMD EPYC, Intel Xeon).", "r²SCAN+rVV10 single point of a slab in our DFT code, 3 runs (96 to 160 atoms): 87 to 186 s each on 16 vCPUs (AMD EPYC, Intel Xeon)."]}